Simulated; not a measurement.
{"property": "segregation of a dopant, solute or vacancy to a planar fault", "host": "Ag", "host_structure": "fcc", "fault": "top of the slip by 1/6[1 1 -2] on (1 1 1)", "guest": "Cd on a site of Ag", "series": ["Guests on sites of Ag at the top of the slip by 1/6[1 1 -2] on (1 1 1) in fcc Ag"], "definition": "A segregation energy is that of the cell with the guest at a site, less that with it at the reference, 10.7 Å from the fault's middle. A negative one means that the fault binds the guest. The crystal has slipped by 0.52 of the vector, where its energy is highest, so a negative one lowers the barrier to slip.", "method": "r²SCAN, with plane waves and PAW, in a fixed periodic cell of 108 sites, in which the faults lie 21 Å apart and the guest 10.1 Å from its images. The learned potential PET-MAD, which knows no charge, relaxed 15 starts, with the guest or its neighbours pushed off each site. r²SCAN relaxed every atom, from each ideal site, keeping each start's symmetry, with each atomic plane's centre held sideways. The plane waves faded out smoothly about a cutoff of 420 eV, with Gaussian smearing of 0.2 eV, and energies are taken to zero width. It was relaxed on 4×4×1 k-points, and its energy is on 6×6×2. The DFT code's search for lower electronic states ran on each final structure, on the coarser mesh, and included magnetic ones. PBEsol and RPBE repeated the main sites as single points on r²SCAN's structures, at 330 and 330 eV. The structures were scaled by 0.988 for PBEsol and 1.026 for RPBE, which brings the pure host to that functional's own volume. There is no spin–orbit coupling, and no vibration or temperature. Neighbours are listed out to 3.54 Å, or to 1.22 times the nearest one's distance if that is more.", "known_errors": "These segregation energies haven't been checked against measurements. Wider or longer cells, or denser k-meshes, moved the energies of ten substitutional solutes in nonmagnetic elemental metals by 0.005 eV (5%) on average, and at most by 0.02. Larger cells weren't tried in compounds. A search with three times the starts and no symmetry changed one of 13 cases drawn at random, none of them an interstitial, by over 0.01 eV. That was Ni in TiN, by 0.06, which can leave its site in several directions. A metal's expansion is an estimate, corrected by the finer mesh's stress and a guessed stiffness, and can differ by 0.05 Å from its relaxed structure's.", "segregation_energy_on_the_site_nearest_the_fault's_middle_eV": {"r2SCAN": -0.017, "PBEsol": -0.027, "RPBE": -0.017}, "agreement": "The methods agree on the sign. They span 0.01, or 49% of their mean size.", "sites": [{"height_ang": -1.22, "segregation_energy_eV": {"r2SCAN": -0.017, "PBEsol": -0.027, "RPBE": -0.017}, "r2SCAN": {"without_the_guest": {"neighbours_ang": "2 Ag at 2.839, 9 Ag at 2.904, 1 Ag at 3.479, 1 Ag at 3.527", "bader_charge_e": 0.0}, "neighbours_ang": "2 Ag at 2.855, 2 Ag at 2.913, 4 Ag at 2.919, 3 Ag at 2.927, 1 Ag at 3.480, 1 Ag at 3.529", "move_off_the_site_ang": 0.01, "bader_charge_e": 0.33, "segregation_on_the_coarser_mesh_eV": -0.028}}, {"height_ang": -3.59, "segregation_energy_eV": {"r2SCAN": 0.001, "PBEsol": -0.004, "RPBE": 0.0}, "r2SCAN": {"without_the_guest": {"neighbours_ang": "12 Ag at 2.903", "bader_charge_e": 0.0}, "neighbours_ang": "6 Ag at 2.916, 6 Ag at 2.922", "move_off_the_site_ang": 0.01, "bader_charge_e": 0.33, "segregation_on_the_coarser_mesh_eV": -0.006}}, {"height_ang": -5.96, "segregation_energy_eV": {"r2SCAN": 0.003}, "r2SCAN": {"without_the_guest": {"neighbours_ang": "12 Ag at 2.903", "bader_charge_e": 0.0}, "neighbours_ang": "6 Ag at 2.916, 6 Ag at 2.922", "move_off_the_site_ang": 0.0, "bader_charge_e": 0.33, "segregation_on_the_coarser_mesh_eV": 0.004}}, {"height_ang": -8.33, "segregation_energy_eV": {"r2SCAN": 0.001}, "r2SCAN": {"without_the_guest": {"neighbours_ang": "12 Ag at 2.903", "bader_charge_e": 0.0}, "neighbours_ang": "6 Ag at 2.916, 6 Ag at 2.922", "move_off_the_site_ang": 0.0, "bader_charge_e": 0.33, "segregation_on_the_coarser_mesh_eV": 0.003}}, {"height_ang": -10.7, "role": "the reference", "stands_at_eV": 0.0, "r2SCAN": {"without_the_guest": {"neighbours_ang": "12 Ag at 2.903", "bader_charge_e": 0.0}, "neighbours_ang": "6 Ag at 2.916, 6 Ag at 2.922", "move_off_the_site_ang": 0.0, "bader_charge_e": 0.33}}], "change_in_the_fault's_energy_for_each_percent_of_those_sites_mJ_per_m2": {"about": "It's an estimate for dilute guests spread at random, with no segregation. One part sums the energies on the 6 atomic planes of Ag nearest the fault, and is uncertain by about 0.7, from the reference alone. The other is from the fault's own stress, as each per cent changes the lattice by +0.049%, taken as alike along all axes.", "r2SCAN": -0.2, "its_parts": {"from_the_sites": -0.6, "from_the_lattice": 0.4}}, "relaxation_volume_at_the_reference_from_the_cell's_pressure_r2SCAN_ang3": 2.6, "clean_fault_r2SCAN": {"energy_mJ_per_m2": 103, "expansion_along_the_normal_ang": 0.07, "volume_for_each_site_ang3": 17.36}, "perfect_crystal_r2SCAN": {"space_group": "Fm-3m (225)", "unstrained_cell_to_which_the_indices_refer": {"a_ang": 4.105, "b_ang": 4.105, "c_ang": 4.105, "alpha": 90.0, "beta": 90.0, "gamma": 90.0}, "bulk_modulus_at_fixed_shape_and_sites_GPa": 103}, "structures_r2SCAN": {"about": "The atoms are those nearest the guest, in Å from it, with z along the fault's normal.", "cell_ang": [[8.708, -5.028, 0.0], [0.0, 10.055, 0.0], [0.755, 0.436, 21.407]], "at_a_height_of_-1.22_ang": ["Cd 0.000 0.000 0.000", "Ag 0.760 -1.247 2.453", "Ag -0.700 1.282 2.453", "Ag 1.458 -2.522 -0.005", "Ag -1.455 2.524 -0.005", "Ag -1.461 -2.527 -0.008", "Ag -2.919 -0.002 -0.008", "Ag 1.461 2.528 -0.008", "Ag 2.920 0.001 -0.008", "Ag -1.458 -0.842 -2.393", "Ag 1.460 -0.841 -2.394", "Ag 0.001 1.685 -2.394", "Ag -2.150 -1.241 2.438", "Ag 2.209 1.275 2.439", "Ag 0.001 -3.351 -2.383", "Ag -2.902 1.676 -2.383", "Ag 2.903 1.676 -2.384", "Ag -0.696 -3.755 2.437", "Ag -3.600 1.275 2.437", "Ag 3.660 -1.240 2.438", "Ag 0.756 3.790 2.438", "Ag -0.697 -0.402 4.813", "Ag 2.208 -3.756 2.438", "Ag -2.149 3.790 2.438", "Ag -4.354 -2.514 -0.008", "Ag 0.001 -5.027 -0.007", "Ag -4.353 2.514 -0.007", "Ag 2.906 -3.353 -2.382", "Ag -1.450 4.193 -2.382", "Ag -4.357 -0.839 -2.384"], "at_the_reference": ["Cd 0.000 0.000 0.000", "Ag 1.458 2.526 0.000", "Ag 2.916 0.000 0.000", "Ag -1.458 -2.526 0.000", "Ag 1.458 -2.526 0.000", "Ag -2.916 0.000 0.000", "Ag -1.458 2.526 0.000", "Ag 1.459 0.842 2.387", "Ag -1.459 -0.842 -2.387", "Ag 0.000 -1.685 2.387", "Ag 1.459 -0.842 -2.387", "Ag -1.459 0.842 2.387", "Ag 0.000 1.685 -2.387", "Ag 2.903 1.676 -2.376", "Ag -2.903 -1.676 2.376", "Ag 0.000 -3.351 -2.376", "Ag 2.902 -1.676 2.376", "Ag -2.902 1.676 -2.376", "Ag 0.000 3.351 2.376", "Ag 4.354 2.514 0.000", "Ag 0.000 5.028 0.000", "Ag -4.354 2.514 0.000", "Ag 2.906 3.353 2.375", "Ag -4.357 -0.840 -2.375", "Ag 4.357 0.840 2.375", "Ag -2.906 -3.353 -2.375", "Ag 1.451 -4.193 2.375", "Ag 2.906 -3.353 -2.375", "Ag -2.906 3.353 2.375", "Ag -1.451 4.193 -2.375"]}, "run_times": ["r²SCAN relaxation of the perfect crystal, in the DFT code (1 atoms): 11 s on 8 vCPUs (AMD EPYC).", "r²SCAN single points of the perfect crystal, in the DFT code (9 atoms): 43 s on 8 vCPUs (AMD EPYC).", "r²SCAN relaxations and single points along a slip, in the DFT code, 2 runs (9 atoms): 97 to 761 s each on 16 vCPUs (AMD EPYC).", "a search of a guest's sites and forms on the learned potential PET-MAD (108 atoms): 49 s on 16 vCPUs (AMD EPYC).", "r²SCAN runs of the wide cell without a guest, in the DFT code, 2 runs (108 atoms): 79 to 490 s each on 16 vCPUs (AMD EPYC, Intel Xeon 6975P-C).", "r²SCAN relaxation and single point of a guest at one site, in the DFT code, 5 runs (108 atoms): 873 to 1,658 s each on 16 vCPUs (AMD EPYC 9755, AMD EPYC 9R45, Intel Xeon).", "PBEsol search for the perfect crystal's volume, in the DFT code (1 atoms): 5 s on 8 vCPUs (AMD EPYC).", "PBEsol single points on r²SCAN's structures, in the DFT code, 3 runs (108 atoms): 207 to 713 s each on 16 vCPUs (AMD EPYC, Intel Xeon).", "RPBE search for the perfect crystal's volume, in the DFT code (1 atoms): 6 s on 8 vCPUs (AMD EPYC).", "RPBE single points on r²SCAN's structures, in the DFT code, 3 runs (108 atoms): 371 to 574 s each on 16 vCPUs (Intel Xeon, Intel Xeon 6975P-C)."]}